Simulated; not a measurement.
{"material": "P4/mmm MnIr(110) on P6₃/mmc Mg₃BN₃(10-10)", "family": "metals on semiconductors and insulators", "design": {"substrate": "Mg3BN3", "film": "MnIr", "fit": 1}, "method": "One abrupt interface between two stoichiometric slabs in vacuum, at 0 K, with the film strained to the substrate. Indices are on the axes of each space group's standard setting. Each crystal was relaxed beforehand in r²SCAN+rVV10 in VASP. The learned potential PET-MAD ranked its faces and endings, and with D3 chose the arrangement, and but for magnetic metals and some other magnets set the film's thinning and inner displacements and each slab's far face, which DFT holds as they are. r²SCAN+rVV10 in our DFT code (PAW, 480 eV, dipole correction) relaxed up to 6 Å on each side of the interface, and the same atoms of each slab alone, for up to three pairs of endings. The values are those of the pair with the highest work of separation less the cost of its two cuts, which is the potential's less what the bare slabs gain in DFT. Band edges are those of the unstrained bulk crystals in HSE06, plus any spin–orbit shift from r²SCAN in VASP, lined up by the atoms' potentials in each slab's middle, and followed to the interface along any field there.", "check_against_measurements": {"summary": "The barriers were compared with published measurements on 249 pairs, whatever face was measured and with a pair's two barriers related by its measured gap, and were 0.45 eV off for electrons and 0.53 for holes (root mean square), with the largest misses on wide gaps. Their differences between two substrates under one metal beat predicting none, though for electrons only narrowly without the gaps of over 5 eV, but those between two metals on one substrate didn't: they were 0.44 eV off against 0.38, though 70% of those measured at 0.2 eV or more had the right sign. The works were compared with those of 62 pairs, mostly from liquid drops on ceramics or glass and then raised by 28% (the median by which the solid metals' calculated surface energies exceed their liquids' measured surface tensions), and were 0.76 J/m² too high on average, most of all on nitrides, SiC and diamond, and their differences were worse than predicting none (1.04 against 0.54 J/m²). The dipole is unchecked. Where two metals' barriers were calculated to differ by 0.65 eV or more, the measured difference was typically a third of that, so a ranking of metals is the calculation's, and may not hold in real contacts. The 25 electron barriers that were calculated at 0.6 eV or less, with 1.5 eV or more for holes, were 0.5 eV too low on average. About a fifth of the library was added after this comparison: most of its magnets, ordered alloys and semimetals, every crystal of over 24 atoms, and those with Pr, Nd or a noble gas. Eleven electron barriers with those metals, seven of them Cr's, were then 0.77 eV off, or 0.43 without Cr on BN, which was 2.2 eV too low. Three more were stopped unfinished.", "properties": {"electron barrier": {"bar": "missed, with an error in a change of substrate of 0.63 eV, against a bar of 0.40 and 1.31 for predicting no change", "least_change_taken_as_resolved": "0.65 eV"}, "hole barrier": {"bar": "missed, with an error in a change of substrate of 0.80 eV, against a bar of 0.40 and 1.71 for predicting no change", "least_change_taken_as_resolved": "0.8 eV"}}, "failed": {"a barrier's change between two metals on one substrate": "an error of 0.44 eV, against a bar of 0.40 and 0.38 for predicting no change", "work of separation": "an error in a change of 1.04 J/m², against a bar of 0.45 and 0.54 for predicting no change"}}, "known_limit": "Against measurements of liquid metals on crystals with a gap, this method's works of separation did worse than predicting no change. They are those of ideal, clean faces, and can be many times the measured ones, above all on diamond, SiC and nitrides.", "warnings": ["r²SCAN often makes a magnetic metal's moments too large, as it may MnIr's.", "Nothing tests how far the two crystals would react in time, or whether this interface could be grown. Other faces, endings or oxygen contents can give very different values."], "substrate": {"formula": "Mg3BN3", "space_group": "P6_3/mmc", "lattice_lengths_A": [3.521, 3.521, 15.99], "face": "(10-10)", "cells_in_the_ending": 1, "outer_planes_before_relaxing": "Mg₂N, Mg₂B₂N₄ at 1.0 Å, Mg₂N at 2.0 Å", "on_the_relaxed_bare_face": "each element's outermost atom lies at a depth of 0.0 Å for Mg, 0.0 Å for N and 0.9 Å for B", "hse06_gap_eV": 2.58, "r2scan_rvv10_gap_without_spin_orbit_coupling_eV": 1.81, "spin_orbit_coupling_included": false, "bare_ionisation_energy_eV": 4.62, "bare_electron_affinity_eV": 2.04}, "film": {"formula": "MnIr", "space_group": "P4/mmm", "lattice_lengths_A": [2.728, 2.728, 3.598], "face": "(110)", "cells_in_the_ending": 1, "outer_planes_before_relaxing": "MnIr, MnIr at 1.9 Å", "on_the_relaxed_bare_face": "each element's outermost atom lies at a depth of 0.0 Å for Mn and 0.1 Å for Ir", "note": "The lattice lengths are the unstrained crystal's, and the bare levels the strained film's.", "bare_work_function_eV": 4.86}, "fit": "4 cells of MnIr(110) on 1 of Mg₃BN₃(10-10), with [001] along [1-210], in 56.3 Å² and 132 atoms; the film is strained by +3.6% and −2.1% in the plane and −0.8% along its normal", "values": {"electron_barrier_eV": 1.09, "hole_barrier_eV": 1.49, "work_of_separation_J_per_m2": 1.76, "shortest_distance_across_A": 1.97, "interface_dipole_eV": 1.73}, "standard_errors": {}, "definitions": {"electron_barrier_eV": "The substrate's conduction edge less the Fermi level.", "hole_barrier_eV": "The Fermi level less the substrate's valence edge.", "work_of_separation_J_per_m2": "The energy to part the interface into two relaxed slabs, with the film still strained.", "shortest_distance_across_A": "The shortest distance between an atom of the substrate and one of the film.", "interface_dipole_eV": "How far joining raises the film's levels against the substrate's, from where a common vacuum level puts them."}, "search": ["the learned potential PET-MAD, with D3's dispersion, relaxed 32 placings, and has a work of separation of 2.27 J/m² for this one", "Mg₃BN₃ ends, before relaxing and in one cell of its face, in Mg₂N, Mg₂B₂N₄ at 1.0 Å, Mg₂N at 2.0 Å", "MnIr ends, before relaxing and in one cell of its face, in MnIr, MnIr at 1.9 Å", "MnIr's (110) is (100) on the fcc-like axes that are often used for it", "the potential has no spin, and was given V in place of Mn", "in the search, magnetic MnIr kept its bulk's structure throughout"], "other_endings": [], "bonding": "shortest distance across 1.97 Å (Mn–N, the film's atom first); contacts within 1.17 times their covalent radii and 0.7 Å of both atoms' shortest: Mn–N 5.3 per nm² at 1.97–2.02 Å, Ir–N 1.8 per nm² at 2.01 Å, Ir–B 3.6 per nm² at 2.39–2.43 Å, Mn–B 3.6 per nm² at 2.41–2.59 Å, Mn–Mg 3.6 per nm² at 2.62–2.82 Å, Ir–Mg 7.1 per nm² at 2.65–3.16 Å", "magnetism": ["bulk MnIr is antiferromagnetic, with 3.4 µB on Mn, which came lowest from 6 collinear starts in VASP's r²SCAN before it was relaxed, by 252 meV for each magnetic atom; longer and non-collinear orders weren't tried, and the real crystal's may differ", "in our DFT code's spheres, which differ from VASP's, its magnetic atoms nearest the interface have 3.2 to 3.5 µB on Mn, against 3.9 µB on Mn at the bare face; inside the slab they have 3.3 to 3.4 µB on Mn", "MnIr's cells are counted as magnetic ones, and its slab's moments needn't cancel", "with spins started as in the bulk, the joined cell has −0.5 µB, and its parts 0.5"], "moments_of_the_structures_atoms_bohr_magnetons": [-0.0, 0.0, 0.0, -0.0, 0.0, -0.0, 0.0, 0.0, 0.0, 0.0, 0.0, 0.0, 0.0, 0.0, -0.0, -0.0, 0.0, 0.0, 0.0, -0.0, -0.0, -0.0, -0.0, -0.0, -0.0, 0.0, 0.0, -0.0, -0.0, -0.0, 0.0, 0.0, 0.0, -0.0, -0.0, -0.0, -0.0, -0.0, -0.0, -0.0, -0.0, -0.0, -0.0, -0.0, 0.0, 0.0, -0.0, -0.0, -0.0, -0.0, -0.0, -0.0, -0.0, -0.0, -0.0, 0.0, -0.0, -0.0, 0.0, -0.0, -0.0, -0.0, -0.0, -0.0, -0.0, -0.0, -0.0, -0.0, -0.0, -0.0, 0.0, 0.0, -0.01, -0.0, -0.0, -0.0, -0.0, -0.02, -0.03, -0.03, -0.01, -0.01, -0.0, -0.05, 0.11, -3.86, 3.5, 0.09, 0.03, -3.38, 3.46, -0.03, -0.13, -3.47, 3.15, -0.15, 0.12, -3.86, 3.51, 0.1, 0.05, -3.34, 3.42, -0.06, -0.1, -3.44, 3.23, -0.01, 0.12, -3.86, 3.52, 0.1, 0.06, -3.38, 3.4, -0.05, -0.01, -3.46, 3.48, 0.01, 0.12, -3.86, 3.51, 0.09, 0.06, -3.39, 3.5, -0.07, -0.03, -3.49, 3.23, -0.04], "structure": {"cell_A": [[3.521, 0.0, 0.0], [0.0, 15.99, 0.0], [0.0, 0.0, 43.2]], "symbols": "Mg Mg N Mg Mg B B N N N N Mg Mg N Mg Mg N Mg Mg B B N N N N Mg Mg N Mg Mg N Mg Mg B B N N N N Mg Mg N Mg Mg N Mg Mg B B N N N N Mg Mg N Mg Mg N Mg Mg B B N N N N Mg Mg N Mg Mg N Mg Mg B B N N N N Mg Mg N Ir Mn Mn Ir Ir Mn Mn Ir Ir Mn Mn Ir Ir Mn Mn Ir Ir Mn Mn Ir Ir Mn Mn Ir Ir Mn Mn Ir Ir Mn Mn Ir Ir Mn Mn Ir Ir Mn Mn Ir Ir Mn Mn Ir Ir Mn Mn Ir", "substrate_atoms": 84, "positions_from_the_learned_potential_A": [[3.52, 2.03, 7.58], [3.52, 5.97, 7.59], [3.52, 4.0, 7.59], [1.76, 11.98, 8.66], [1.76, 3.99, 8.51], [1.76, 15.87, 8.45], [1.76, 8.13, 8.44], [1.76, 14.56, 8.59], [1.76, 1.24, 8.38], [1.76, 6.77, 8.38], [1.76, 9.44, 8.59], [0.0, 14.05, 9.52], [3.52, 9.93, 9.53], [3.52, 11.99, 9.5], [1.76, 1.94, 10.48], [1.76, 6.05, 10.48], [1.76, 4.0, 10.53], [0.0, 11.99, 11.56], [3.52, 4.0, 11.54], [3.52, 15.98, 11.54], [3.52, 8.0, 11.55], [0.0, 14.64, 11.57], [0.0, 1.33, 11.52], [0.0, 6.66, 11.52], [0.0, 9.34, 11.58], [1.76, 14.03, 12.56], [1.76, 9.96, 12.56], [1.76, 11.99, 12.56], [0.0, 1.96, 13.57], [0.0, 6.03, 13.57], [0.0, 4.0, 13.57], [1.76, 11.99, 14.59], [1.76, 4.0, 14.59], [1.76, 0.0, 14.59], [1.76, 8.0, 14.59], [1.76, 14.65, 14.59], [1.76, 1.34, 14.59], [1.76, 6.66, 14.59], [1.76, 9.33, 14.59], [3.52, 14.03, 15.6], [3.52, 9.96, 15.6], [3.52, 11.99, 15.6], [1.76, 1.96, 16.62], [1.76, 6.03, 16.62], [1.76, 4.0, 16.62], [3.52, 11.99, 17.64], [3.52, 4.0, 17.64], [3.52, 0.0, 17.64], [3.52, 8.0, 17.64], [3.52, 14.65, 17.64], [3.52, 1.34, 17.64], [3.52, 6.66, 17.64], [3.52, 9.33, 17.64], [1.76, 14.03, 18.65], [1.76, 9.96, 18.65], [1.76, 11.99, 18.65], [0.04, 1.95, 19.73], [0.02, 6.0, 19.69], [0.04, 3.98, 19.7], [1.72, 12.04, 20.67], [1.8, 3.99, 20.74], [1.8, 15.97, 20.76], [1.73, 7.94, 20.69], [1.79, 14.63, 20.66], [1.82, 1.32, 20.83], [1.78, 6.61, 20.75], [1.69, 9.28, 20.57], [0.04, 14.07, 21.63], [3.45, 9.87, 21.44], [3.47, 11.97, 21.73], [1.9, 2.0, 22.95], [1.86, 6.05, 22.84], [1.89, 4.01, 22.78], [3.29, 11.79, 23.71], [0.13, 4.12, 23.77], [0.13, 0.19, 24.3], [3.31, 7.67, 24.1], [0.17, 15.01, 23.47], [0.16, 1.61, 24.12], [0.13, 6.29, 24.04], [3.36, 8.63, 23.05], [1.93, 14.35, 24.07], [1.61, 9.26, 23.69], [1.41, 10.97, 24.63], [2.02, 6.29, 35.62], [0.26, 4.29, 35.62], [0.26, 6.29, 33.7], [2.02, 4.29, 33.7], [2.02, 6.29, 31.79], [0.26, 4.29, 31.79], [0.26, 6.29, 29.88], [2.02, 4.29, 29.88], [2.02, 6.29, 27.96], [0.26, 4.29, 27.96], [0.26, 6.29, 26.05], [2.02, 4.29, 26.05], [2.02, 2.29, 35.62], [0.26, 0.29, 35.62], [0.26, 2.29, 33.7], [2.02, 0.29, 33.7], [2.02, 2.29, 31.79], [0.26, 0.29, 31.79], [0.26, 2.29, 29.88], [2.02, 0.29, 29.88], [2.02, 2.29, 27.96], [0.26, 0.29, 27.96], [0.26, 2.29, 26.05], [2.02, 0.29, 26.05], [2.02, 14.28, 35.62], [0.26, 12.28, 35.62], [0.26, 14.28, 33.7], [2.02, 12.28, 33.7], [2.02, 14.28, 31.79], [0.26, 12.28, 31.79], [0.26, 14.28, 29.88], [2.02, 12.28, 29.88], [2.02, 14.28, 27.96], [0.26, 12.28, 27.96], [0.26, 14.28, 26.05], [2.02, 12.28, 26.05], [2.02, 10.28, 35.62], [0.26, 8.29, 35.62], [0.26, 10.28, 33.7], [2.02, 8.29, 33.7], [2.02, 10.28, 31.79], [0.26, 8.29, 31.79], [0.26, 10.28, 29.88], [2.02, 8.29, 29.88], [2.02, 10.28, 27.96], [0.26, 8.29, 27.96], [0.26, 10.28, 26.05], [2.02, 8.29, 26.05]], "relaxed_positions_A": [[3.52, 2.03, 7.58], [3.52, 5.97, 7.59], [3.52, 4.0, 7.59], [1.76, 11.98, 8.66], [1.76, 3.99, 8.51], [1.76, 15.87, 8.45], [1.76, 8.13, 8.44], [1.76, 14.56, 8.59], [1.76, 1.24, 8.38], [1.76, 6.77, 8.38], [1.76, 9.44, 8.59], [0.0, 14.05, 9.52], [3.52, 9.93, 9.53], [3.52, 11.99, 9.5], [1.76, 1.94, 10.48], [1.76, 6.05, 10.48], [1.76, 4.0, 10.53], [0.0, 11.99, 11.56], [3.52, 4.0, 11.54], [3.52, 15.98, 11.54], [3.52, 8.0, 11.55], [0.0, 14.64, 11.57], [0.0, 1.33, 11.52], [0.0, 6.66, 11.52], [0.0, 9.34, 11.58], [1.76, 14.03, 12.56], [1.76, 9.96, 12.56], [1.76, 11.99, 12.56], [0.0, 1.96, 13.57], [0.0, 6.03, 13.57], [0.0, 4.0, 13.57], [1.76, 11.99, 14.59], [1.76, 4.0, 14.59], [1.76, 0.0, 14.59], [1.76, 8.0, 14.59], [1.76, 14.65, 14.59], [1.76, 1.34, 14.59], [1.76, 6.66, 14.59], [1.76, 9.33, 14.59], [3.52, 14.03, 15.6], [3.52, 9.96, 15.6], [3.52, 11.99, 15.6], [1.76, 1.96, 16.62], [1.76, 6.03, 16.62], [1.76, 4.0, 16.62], [3.52, 11.99, 17.64], [3.52, 4.0, 17.64], [3.52, 0.0, 17.64], [3.52, 8.0, 17.64], [3.52, 14.65, 17.64], [3.52, 1.34, 17.64], [3.52, 6.66, 17.64], [3.52, 9.33, 17.64], [1.76, 14.03, 18.65], [1.76, 9.96, 18.65], [1.76, 11.99, 18.65], [0.02, 1.94, 19.72], [0.01, 6.02, 19.7], [0.02, 3.98, 19.69], [1.73, 12.05, 20.71], [1.78, 3.98, 20.74], [1.78, 15.95, 20.73], [1.74, 7.96, 20.69], [1.77, 14.61, 20.65], [1.79, 1.3, 20.79], [1.77, 6.63, 20.75], [1.71, 9.31, 20.59], [0.01, 14.1, 21.68], [3.47, 9.88, 21.51], [3.48, 11.99, 21.79], [1.84, 1.95, 22.89], [1.82, 6.01, 22.82], [1.83, 3.98, 22.77], [3.36, 11.82, 23.8], [0.07, 4.04, 23.78], [-0.04, 0.23, 24.29], [3.32, 7.66, 24.12], [0.09, 15.06, 23.46], [0.1, 1.63, 24.06], [0.08, 6.28, 24.0], [3.4, 8.7, 23.17], [1.86, 14.43, 24.21], [1.64, 9.3, 23.88], [1.56, 11.07, 24.72], [2.06, 6.26, 35.79], [0.3, 4.27, 35.79], [0.3, 6.26, 33.88], [2.06, 4.27, 33.88], [2.06, 6.26, 31.96], [0.3, 4.27, 31.96], [0.31, 6.25, 30.0], [2.06, 4.26, 30.04], [2.07, 6.23, 28.04], [0.3, 4.24, 28.08], [0.33, 6.18, 25.94], [2.07, 4.18, 26.23], [2.06, 2.27, 35.79], [0.3, 0.27, 35.79], [0.3, 2.27, 33.88], [2.06, 0.27, 33.88], [2.06, 2.27, 31.96], [0.3, 0.27, 31.96], [0.3, 2.27, 30.02], [2.05, 0.28, 30.07], [2.05, 2.26, 28.08], [0.3, 0.29, 28.14], [0.3, 2.18, 25.97], [2.11, 0.22, 26.24], [2.06, 14.26, 35.79], [0.3, 12.26, 35.79], [0.3, 14.26, 33.88], [2.06, 12.26, 33.88], [2.06, 14.26, 31.96], [0.3, 12.26, 31.96], [0.29, 14.26, 30.06], [2.06, 12.26, 30.03], [2.04, 14.28, 28.15], [0.28, 12.28, 28.1], [0.26, 14.26, 26.28], [2.0, 12.38, 26.17], [2.06, 10.26, 35.79], [0.3, 8.26, 35.79], [0.3, 10.26, 33.88], [2.06, 8.26, 33.88], [2.06, 10.26, 31.96], [0.3, 8.26, 31.96], [0.31, 10.25, 30.03], [2.08, 8.25, 30.04], [2.1, 10.26, 28.07], [0.36, 8.23, 28.1], [0.38, 10.28, 26.16], [2.21, 8.19, 26.22]], "largest_force_eV_per_A": 0.061}, "run_times": ["structure search with the learned potential PET-MAD and D3 (132 atoms): 285 s on 16 vCPUs (Intel Xeon).", "r²SCAN+rVV10 potentials and edges of a bulk crystal in our DFT code (14 atoms): 5 s on 16 vCPUs (AMD EPYC).", "HSE06 band edges of a bulk crystal in our DFT code (14 atoms): 7 s on 16 vCPUs (AMD EPYC).", "r²SCAN+rVV10 relaxation of a slab in our DFT code, 3 runs (48 to 132 atoms): 121 to 3,666 s each on 16 vCPUs (Intel Xeon).", "r²SCAN+rVV10 single point of a slab in our DFT code (132 atoms): 374 s on 60 vCPUs (Intel Xeon).", "r²SCAN+rVV10 single point of a slab in our DFT code, 2 runs (48 to 84 atoms): 92 to 157 s each on 16 vCPUs (Intel Xeon)."]}